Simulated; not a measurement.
{"formula": "Ca3WN3", "space_group": "Cmcm", "property": "Bader charges", "method": {"name": "r²SCAN, with Bader's analysis of the density", "program": "our DFT code", "known_error": "In our tests on over 100 crystals, our DFT code's and VASP's mean charges of an element differed by 0.01 e in the median, and by about 0.3 e at most, in perchlorates, where our DFT code's match a calculation with all the electrons."}, "notes": ["A Bader charge is not an oxidation state: in a salt it's usually smaller, and in an alloy it also counts how the atoms share the space.", "Our own script averages the atoms' charges, and gives any maximum of the density on a bond between two like atoms of a non-metal or metalloid to those atoms.", "Electrons between the atoms, as in an electride, count as an atom's unless the density has a maximum there.", "The values leave out spin–orbit coupling."], "caution": "The crystal's structure or ground state is in some doubt; see the notes after the results.", "values": {"mean_charges_e": {"Ca": 1.41, "W": 1.02, "N": -1.75}, "mean_basin_volumes_Å3": {"Ca": 13.1, "W": 22.9, "N": 17.8}}, "structure": {"cell": {"a": 8.582, "b": 10.424, "c": 5.167}, "sites": [["Ca", "4c", 0, 0.11, 0.25], ["Ca", "8g", 0.2132, 0.3873, 0.25], ["W", "4c", 0, 0.694, 0.25], ["N", "4c", 0, 0.8741, 0.25], ["N", "8g", 0.2011, 0.6209, 0.25]], "relaxed_in": "r²SCAN", "starting_structure": "a guess, made by putting other elements into another crystal's structure, and relaxing or resizing it with learned potentials"}, "ground_state": {"method": "r²SCAN", "program": "our DFT code", "energy_above_hull_meV_per_atom": 22, "magnetic_order": "ferromagnetic", "kind_of_order_is_decided_in_this_method": false}, "notes_on_the_results": {"notes": ["The remaining notes are on the crystal's structure and ground state.", "Learned potentials relaxed some other structures of this formula and put them higher, and DFT didn't calculate them, so one may still be lower.", "The magnetic order is undecided, since a rougher run with opposed spins, which are slight within the atomic spheres, ended near or below parallel spins and wasn't followed up. DFT often gives a metal weak moments that the real one lacks, so this one's may not be real."]}, "run_times": {"this_property": ["Our DFT code, r²SCAN single point with Bader charges (14 atoms, 360 k-points, spin-polarised): 38 s on 16 vCPUs (AMD EPYC)."]}}